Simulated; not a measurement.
{"formula": "Ca2YNi6Zn9", "space_group": "P6/mmm", "property": "Bader charges", "method": {"name": "r²SCAN, with Bader's analysis of the density", "program": "our DFT code", "known_error": "In our tests on over 100 crystals, our DFT code's and VASP's mean charges of an element differed by 0.01 e in the median, and by about 0.3 e at most, in perchlorates, where our DFT code's match a calculation with all the electrons."}, "notes": ["A Bader charge is not an oxidation state: in a salt it's usually smaller, and in an alloy it also counts how the atoms share the space.", "Our own script averages the atoms' charges, and gives any maximum of the density on a bond between two like atoms of a non-metal or metalloid to those atoms.", "Electrons between the atoms, as in an electride, count as an atom's unless the density has a maximum there."], "structure": {"cell": {"a": 8.814, "c": 4.106}, "sites": [["Ca", "2c", "1/3", "2/3", 0], ["Y", "1b", 0, 0, 0.5], ["Ni", "6m", 0.1802, 0.3604, 0.5], ["Zn", "3g", 0.5, 0, 0.5], ["Zn", "6j", 0.2899, 0, 0]], "relaxed_in": "r²SCAN", "starting_structure": "a guess, made by putting other elements into another crystal's structure, and relaxing or resizing it with learned potentials"}, "values": {"mean_charges_e": {"Ca": 1.39, "Y": 1.64, "Ni": -0.57, "Zn": -0.11}, "mean_basin_volumes_Å3": {"Ca": 13.4, "Y": 15.1, "Ni": 15.4, "Zn": 15.8}}, "ground_state": {"method": "r²SCAN", "program": "our DFT code", "energy_above_hull_meV_per_atom": 0, "magnetic_order": "none"}, "run_times": {"this_property": ["Our DFT code, r²SCAN single point with Bader charges (18 atoms, 432 k-points): 58 s on 4 vCPUs (AMD EPYC)."]}}